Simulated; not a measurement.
{"material": "amorphous Si₉₂Sc₈ oxynitride with 9% N", "family": "silicate, aluminate and oxynitride glasses", "design": {"Al": 0, "Mg": 0, "Sr": 0, "La": 0, "Y": 0, "Sc": 8, "Ta": 0, "Ti": 0, "nitrogen": 9}, "nominal_atomic_percent": {"Si": 31.99, "Sc": 2.78, "O": 59.35, "N": 5.87}, "method": "One small cell of this glass, which a learned potential quenched from the melt. r²SCAN in the DFT code relaxed the atoms without spin, in a cell whose volume the potential had set, and HSE06 was run on the result. A gap lies between a cell's highest filled and lowest empty levels at Γ, so tail and defect states count. The formation energy is from the elements' crystals and O₂ and N₂ molecules, with no correction. The quench is many orders of magnitude faster than any real melt's, and the glass has no hydrogen or pores, so a deposited film may be denser or lighter. This composition may crystallise, unmix or lose nitrogen when it is really melted.", "check_against_measurements": "None of these values has been checked against measurements.", "atoms_in_the_cell": {"N": 4, "O": 47, "Sc": 2, "Si": 25}, "shows_crystalline_order": false, "formation_energy_ev_per_atom": -2.777, "r2scan_gap_ev": 3.691, "hse06_gap_ev": 4.859, "relaxation": {"converged": true, "steps": 11, "energy_change_ev": -0.111, "largest_force_left_ev_per_angstrom": 0.024}, "structure_from_the_learned_potential": {"cubic_cell_side_angstrom": 10.392, "positions_angstrom": {"N": [[1.351, 7.633, 8.938], [1.432, 8.022, 1.586], [4.831, 9.747, 0.834], [3.569, 9.507, 8.551]], "O": [[7.461, 6.142, 3.278], [9.404, 1.958, 4.326], [7.54, 3.236, 7.574], [0.618, 10.121, 2.917], [3.582, 7.895, 4.813], [6.447, 3.93, 2.184], [2.024, 2.21, 8.591], [1.173, 3.475, 4.473], [4.401, 1.424, 9.54], [5.165, 1.755, 1.816], [4.802, 7.199, 1.771], [8.92, 3.998, 2.846], [7.86, 1.711, 2.094], [9.714, 7.244, 7.042], [3.681, 3.187, 4.753], [8.85, 4.102, 9.711], [7.541, 5.743, 6.702], [0.147, 2.054, 1.97], [10.262, 6.193, 0.199], [2.708, 3.66, 2.214], [1.726, 6.394, 6.449], [2.754, 5.574, 3.86], [6.871, 2.575, 10.212], [6.76, 8.616, 2.691], [6.24, 10.096, 8.949], [2.589, 0.93, 1.452], [9.429, 4.129, 5.895], [9.127, 1.6, 8.991], [1.073, 7.846, 4.232], [0.44, 5.11, 8.318], [7.897, 7.908, 5.141], [3.957, 10.296, 3.414], [3.541, 3.803, 10.009], [8.828, 9.423, 9.283], [7.311, 8.045, 7.75], [1.98, 8.908, 6.513], [7.076, 3.991, 4.835], [0.251, 1.991, 6.567], [4.157, 3.057, 7.423], [6.802, 8.064, 0.065], [5.084, 1.075, 5.746], [2.457, 5.91, 0.69], [2.664, 1.155, 6.259], [0.974, 3.827, 0.187], [0.363, 0.154, 0.268], [9.29, 8.057, 2.874], [0.796, 10.378, 8.157]], "Sc": [[3.934, 9.918, 5.303], [3.109, 7.113, 2.695]], "Si": [[7.284, 8.883, 9.13], [4.698, 10.211, 9.534], [2.111, 7.621, 5.46], [7.44, 4.544, 3.317], [7.848, 4.217, 6.278], [7.842, 7.701, 3.506], [8.04, 2.84, 9.096], [5.793, 8.391, 1.35], [6.548, 2.472, 1.435], [0.447, 8.5, 2.853], [0.997, 0.704, 1.666], [9.189, 2.381, 2.771], [2.582, 3.99, 3.827], [3.585, 2.628, 8.903], [8.134, 7.244, 6.62], [4.017, 2.229, 6.016], [2.093, 9.0, 8.188], [0.664, 6.579, 7.69], [10.302, 2.918, 5.282], [1.278, 7.05, 0.244], [4.122, 0.495, 1.921], [9.882, 0.225, 9.335], [1.458, 1.366, 7.366], [10.295, 4.76, 9.82], [2.445, 4.257, 0.73]]}}, "structure_relaxed_by_dft": {"cubic_cell_side_angstrom": 10.392, "positions_angstrom": {"N": [[1.345, 7.623, 8.936], [1.453, 7.975, 1.627], [4.865, 9.767, 0.839], [3.561, 9.531, 8.619]], "O": [[7.461, 6.134, 3.318], [9.417, 1.913, 4.326], [7.544, 3.242, 7.596], [0.578, 10.119, 2.877], [3.576, 7.893, 4.799], [6.432, 3.939, 2.215], [2.069, 2.171, 8.575], [1.166, 3.459, 4.437], [4.475, 1.45, 9.506], [5.128, 1.779, 1.858], [4.833, 7.211, 1.769], [8.91, 3.978, 2.891], [7.838, 1.717, 2.11], [9.699, 7.256, 7.04], [3.682, 3.224, 4.725], [8.849, 4.089, 9.755], [7.566, 5.73, 6.703], [0.124, 2.055, 1.951], [10.267, 6.19, 0.216], [2.706, 3.695, 2.193], [1.696, 6.39, 6.441], [2.688, 5.604, 3.864], [6.859, 2.581, 10.238], [6.771, 8.62, 2.715], [6.252, 10.077, 8.922], [2.576, 0.926, 1.454], [9.42, 4.111, 5.872], [9.091, 1.59, 9.025], [1.067, 7.919, 4.272], [0.389, 5.123, 8.31], [7.888, 7.913, 5.156], [3.907, 10.242, 3.387], [3.56, 3.787, 9.995], [8.846, 9.394, 9.265], [7.283, 8.012, 7.765], [2.064, 8.886, 6.536], [7.059, 3.965, 4.863], [0.266, 2.026, 6.581], [4.167, 3.06, 7.388], [6.836, 8.081, 0.085], [5.064, 1.092, 5.688], [2.481, 5.912, 0.631], [2.658, 1.178, 6.216], [0.993, 3.831, 0.152], [0.365, 0.154, 0.245], [9.29, 8.032, 2.883], [0.773, 10.379, 8.122]], "Sc": [[3.895, 9.938, 5.291], [3.168, 7.147, 2.718]], "Si": [[7.297, 8.87, 9.13], [4.735, 10.233, 9.542], [2.12, 7.604, 5.456], [7.434, 4.534, 3.348], [7.852, 4.206, 6.286], [7.843, 7.695, 3.523], [8.026, 2.846, 9.124], [5.824, 8.403, 1.359], [6.525, 2.486, 1.466], [0.444, 8.491, 2.863], [0.981, 0.71, 1.647], [9.172, 2.368, 2.781], [2.568, 4.019, 3.808], [3.616, 2.628, 8.876], [8.122, 7.241, 6.628], [4.017, 2.254, 5.977], [2.13, 8.97, 8.208], [0.642, 6.586, 7.682], [10.298, 2.902, 5.266], [1.282, 7.044, 0.257], [4.113, 0.491, 1.919], [9.881, 0.216, 9.311], [1.471, 1.349, 7.346], [10.287, 4.769, 9.826], [2.461, 4.272, 0.695]]}}, "run_times": ["a learned potential's quench at 7 K/ps in LAMMPS, 4 melts to a run, 4 runs (397 to 402 atoms): 3,332 to 3,754 s each on 4 vCPUs (AMD EPYC, Intel Xeon).", "a learned potential's quench of 6 small cells in LAMMPS (78 atoms): 188 s on 4 vCPUs (AMD EPYC).", "r²SCAN relaxation, 6 runs (78 to 83 atoms): 40 to 66 s each on 16 vCPUs (Intel Xeon).", "r²SCAN single point, 6 runs (78 to 83 atoms): 6 to 20 s each on 16 vCPUs (Intel Xeon).", "HSE06 single point, 6 runs (78 to 83 atoms): 14 to 37 s each on 16 vCPUs (Intel Xeon)."]}